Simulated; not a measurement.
{"title": "A molecule parts over two of the surface's atoms (the etchant: HBr; the proton's relay: none; the surface: bare In₀.₅Ga₀.₅As(110); the earlier steps: 2 × HBr on one As; the atoms to which its halves are drawn: In and AsH₂)", "sort": "a molecule parts over two of the surface's atoms", "series": [{"series": "A molecule parts over two of the surface's atoms (the etchant: HBr; the proton's relay: none; the earlier steps: 2 × HBr on one anion; the atoms to which its halves are drawn: a cation and AsH₂)", "what_changes": "the surface and its site", "here": "bare In₀.₅Ga₀.₅As(110); In and AsH₂"}, {"series": "A molecule parts over two of the surface's atoms (the etchant: HX; the proton's relay: none; the surface: bare In₀.₅Ga₀.₅As(110); the earlier steps: 2 × HX on one As; the atoms to which its halves are drawn: In and AsH₂)", "what_changes": "the halogen X", "here": "Br"}], "method": "The structures were to be converged with r²SCAN+rVV10 on a slab, in VASP 6.6.1, after any search for them with a learned potential.", "no_result": "The potential found no product of an earlier step that holds together. ", "run_times": ["search for the lowest product with the learned potential PET-MAD and D3(BJ), 2 runs (62 to 64 atoms): 159 to 160 s each on 16 vCPUs (AMD EPYC).", "r²SCAN+rVV10 relaxation in VASP, with the learned potential PET-MAD choosing the steps, 4 runs (60 to 62 atoms): 673 to 2,606 s each on 32 vCPUs (AMD EPYC, Intel Xeon).", "r²SCAN+rVV10 single point in VASP, after a rough start in RPBE, 4 runs (60 to 62 atoms): 800 to 2,446 s each on 32 vCPUs (AMD EPYC, Intel Xeon).", "r²SCAN+rVV10 relaxation of a molecule in VASP, with the learned potential PET-MAD choosing the steps (2 atoms): 61 s on 8 vCPUs (AMD EPYC).", "r²SCAN+rVV10 single point of a molecule in VASP, after a rough start in RPBE (2 atoms): 95 s on 8 vCPUs (AMD EPYC)."]}